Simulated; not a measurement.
{"material": "P-4m2 CdZnTe₂(112) [zincblende (110)] on I4₁/amd ZrSiO₄(110)", "family": "junctions of semiconductors and insulators", "design": {"substrate": "ZrSiO4", "film": "CdZnTe2", "fit": 1}, "method": "One abrupt interface between two stoichiometric slabs in vacuum, at 0 K, with the film strained to the substrate. Indices are on the axes of each space group's standard setting. Each crystal was relaxed beforehand in r²SCAN+rVV10 in VASP. The learned potential PET-MAD ranked its faces and endings, and with D3 chose the arrangement, and but for magnetic metals and some other magnets set the film's thinning and inner displacements and each slab's far face, which DFT holds as they are. r²SCAN+rVV10 in our DFT code (PAW, 480 eV, dipole correction) relaxed up to 6 Å on each side of the interface, and the same atoms of each slab alone, for up to three pairs of endings. The values are those of the pair with the highest work of separation less the cost of its two cuts, which is the potential's less what the bare slabs gain in DFT. Band edges are those of the unstrained bulk crystals in HSE06, plus any spin–orbit shift from r²SCAN in VASP, lined up by the atoms' potentials in each slab's middle, and followed to the interface along any field there.", "check_against_measurements": {"summary": "The valence offsets were compared with published measurements on 103 pairs, whatever face was measured, and the conduction offsets on 40, many of them derived from measured gaps. They were 0.91 and 0.93 eV off (root mean square). Half of the valence offsets were within 0.38 eV, but 19 missed by over 1 eV, and the worst by 3.9 eV. Sorted afterwards, those with a face that is said to be made neutral by a partly filled plane, or with a warning of a field, did no better than predicting no change, and those with a gap of over 6 eV were about 1.2 eV off. The work and the dipole are unchecked. About a fifth of the library was added after this comparison: most of its magnets, ordered alloys and semimetals, every crystal of over 24 atoms, and those with Pr, Nd or a noble gas.", "properties": {"valence offset": {"bar": "missed, with a mean error in a change of 0.92 eV, against a bar of 0.35 and 1.76 for predicting no change", "least_change_taken_as_resolved": "0.95 eV"}, "conduction offset": {"bar": "missed, with a mean error in a change of 0.70 eV, against a bar of 0.35 and 1.42 for predicting no change", "least_change_taken_as_resolved": "0.95 eV"}}}, "warnings": ["CdZnTe₂ is a small ordered cell, which stands for a crystal whose mixed atoms are usually disordered. Its gap and band edges may differ from a random one's by a few tenths of an eV.", "Nothing tests how far the two crystals would react in time, or whether this interface could be grown. Other faces, endings or oxygen contents can give very different values."], "substrate": {"formula": "ZrSiO4", "space_group": "I4_1/amd", "lattice_lengths_A": [6.605, 6.605, 5.99], "face": "(110)", "cells_in_the_ending": 1, "outer_planes_before_relaxing": "O₂, ZrSi at 0.9 Å, O₂ at 1.7 Å, O₂ at 2.3 Å", "on_the_relaxed_bare_face": "each element's outermost atom lies at a depth of 0.0 Å for O, 0.8 Å for Si and 1.0 Å for Zr", "hse06_gap_eV": 6.49, "r2scan_rvv10_gap_without_spin_orbit_coupling_eV": 5.27, "spin_orbit_coupling_included": true, "bare_ionisation_energy_eV": 9.27, "bare_electron_affinity_eV": 2.78}, "film": {"formula": "CdZnTe2", "space_group": "P-4m2", "lattice_lengths_A": [4.431, 4.431, 6.381], "face": "(112)", "cells_in_the_ending": 1, "outer_planes_before_relaxing": "CdZnTe₂, CdZnTe₂ at 2.3 Å", "on_the_relaxed_bare_face": "each element's outermost atom lies at a depth of 0.0 Å for Te, 0.8 Å for Cd and 0.8 Å for Zn", "note": "The lattice lengths are the unstrained crystal's, and the bare levels the strained film's.", "hse06_gap_eV": 1.53, "r2scan_rvv10_gap_without_spin_orbit_coupling_eV": 1.36, "spin_orbit_coupling_included": true, "bare_ionisation_energy_eV": 5.37, "bare_electron_affinity_eV": 3.85}, "fit": "1 cell of CdZnTe₂(112) on 2 of ZrSiO₄(110), with [1-10] along [001], in 56.0 Å² and 136 atoms; the film is strained by +4.5% and −4.4% in the plane and +0.5% along its normal", "values": {"valence_offset_eV": 3.87, "conduction_offset_eV": -1.09, "work_of_separation_J_per_m2": 0.43, "shortest_distance_across_A": 2.06, "interface_dipole_eV": -0.02, "alignment": "straddling (type I), with the lower conduction edge in CdZnTe₂ and the higher valence edge in CdZnTe₂"}, "standard_errors": {}, "definitions": {"valence_offset_eV": "The film's valence edge less the substrate's.", "conduction_offset_eV": "The film's conduction edge less the substrate's.", "work_of_separation_J_per_m2": "The energy to part the interface into two relaxed slabs, with the film still strained.", "shortest_distance_across_A": "The shortest distance between an atom of the substrate and one of the film.", "interface_dipole_eV": "How far joining raises the film's levels against the substrate's, from where a common vacuum level puts them."}, "search": ["the learned potential PET-MAD, with D3's dispersion, relaxed 32 placings, and has a work of separation of 0.48 J/m² for this one", "ZrSiO₄ ends, before relaxing and in one cell of its face, in O₂, ZrSi at 0.9 Å, O₂ at 1.7 Å, O₂ at 2.3 Å", "CdZnTe₂ ends, before relaxing and in one cell of its face, in CdZnTe₂, CdZnTe₂ at 2.3 Å", "CdZnTe₂'s indices are on its ordered cell's axes, and its (112) is the (110) face of its parent zincblende"], "other_endings": [], "bonding": "shortest distance across 2.06 Å (Zn–O, the film's atom first); contacts within 1.17 times their covalent radii and 0.7 Å of both atoms' shortest: Zn–O 1.8 per nm² at 2.06 Å, Cd–O 1.8 per nm² at 2.34 Å, Te–Zr 3.6 per nm² at 3.28–3.58 Å", "structure": {"cell_A": [[3.233, 5.042, 0.0], [-7.864, 5.042, 0.0], [0.0, 0.0, 53.76]], "symbols": "O O Zr Si O O O O Zr Si O O O O Zr Si O O O O Zr Si O O O O Zr Si O O O O Zr Si O O O O Zr Si O O O O Zr Si O O O O Zr Si O O O O Zr Si O O O O Zr Si O O O O Zr Si O O O O Zr Si O O O O Zr Si O O O O Zr Si O O O O Zr Si O O Te Cd Zn Te Te Cd Zn Te Te Cd Zn Te Te Cd Zn Te Te Cd Zn Te Te Cd Zn Te Te Cd Zn Te Te Cd Zn Te Te Cd Zn Te Te Cd Zn Te", "substrate_atoms": 96, "positions_from_the_learned_potential_A": [[-3.67, 6.14, 6.66], [-0.95, 3.94, 6.64], [0.46, 5.04, 7.69], [-1.16, 2.52, 7.44], [-4.83, 7.28, 8.39], [0.18, 2.82, 8.4], [-6.54, 5.46, 9.09], [1.9, 4.63, 9.1], [1.62, 2.52, 9.92], [-2.32, 5.04, 9.94], [-0.14, 1.36, 10.8], [-4.49, 8.72, 10.8], [0.6, 3.68, 11.4], [-5.23, 6.41, 11.4], [-1.16, 2.52, 12.26], [0.46, 5.04, 12.26], [-0.85, 4.6, 13.13], [-3.79, 5.48, 13.13], [-4.94, 8.0, 13.74], [0.31, 2.08, 13.74], [-2.32, 5.04, 14.6], [1.62, 2.52, 14.6], [1.47, 3.89, 15.46], [-6.1, 6.2, 15.46], [-3.33, 6.2, 16.07], [-1.3, 3.89, 16.07], [-5.09, 5.04, 16.93], [-1.16, 2.52, 16.93], [-4.78, 7.12, 17.8], [0.15, 2.96, 17.8], [-6.56, 5.48, 18.41], [1.93, 4.6, 18.41], [1.62, 2.52, 19.27], [-2.32, 5.04, 19.27], [-0.14, 1.36, 20.15], [-4.5, 8.73, 20.15], [0.61, 3.65, 20.76], [-5.25, 6.42, 20.78], [-1.14, 2.49, 21.6], [0.49, 5.03, 21.59], [-0.83, 4.61, 22.45], [-3.79, 5.49, 22.48], [-4.91, 7.92, 23.16], [0.27, 2.12, 23.15], [3.14, 5.01, 23.97], [1.6, 2.51, 24.05], [1.61, 3.9, 24.86], [-6.28, 6.17, 24.93], [-1.35, 1.09, 6.66], [-3.26, 8.98, 6.64], [-5.09, 5.04, 7.69], [-3.47, 7.56, 7.44], [-2.51, 2.24, 8.39], [-2.13, 7.86, 8.4], [-0.99, 5.46, 9.09], [-3.65, 4.63, 9.1], [-3.93, 2.52, 9.92], [3.23, 5.04, 9.94], [-2.45, 6.4, 10.8], [-2.18, 3.68, 10.8], [-4.95, 3.68, 11.4], [0.32, 6.41, 11.4], [-3.47, 7.56, 12.26], [-5.09, 5.04, 12.26], [-6.39, 4.6, 13.13], [1.76, 5.48, 13.13], [-2.63, 2.96, 13.74], [-2.0, 7.12, 13.74], [-4.63, 10.08, 14.6], [-0.7, 7.56, 14.6], [-4.08, 3.89, 15.46], [-0.55, 6.2, 15.46], [-1.01, 1.15, 16.07], [-3.62, 8.93, 16.07], [0.46, 5.04, 16.93], [-3.47, 7.56, 16.93], [-2.46, 2.08, 17.8], [-2.17, 8.0, 17.8], [-1.01, 5.48, 18.41], [-3.62, 4.6, 18.41], [-0.7, 7.56, 19.27], [-4.63, 10.08, 19.27], [-2.45, 6.4, 20.16], [-2.17, 3.68, 20.15], [-4.97, 3.7, 20.76], [0.34, 6.39, 20.74], [-3.49, 7.59, 21.61], [-5.13, 5.06, 21.63], [-6.43, 4.64, 22.52], [1.78, 5.44, 22.47], [-2.59, 2.84, 23.07], [-2.02, 7.26, 23.11], [-2.27, 5.08, 23.78], [-3.9, 2.51, 24.03], [-3.66, 3.93, 24.87], [-0.87, 6.15, 24.85], [-2.57, 5.09, 47.12], [0.09, 4.64, 46.36], [-3.85, 7.22, 46.31], [-6.38, 7.33, 46.98], [-6.04, 3.88, 44.65], [-3.19, 3.82, 44.68], [0.73, 1.29, 44.67], [-1.95, 1.26, 44.49], [1.48, 2.58, 42.46], [-3.55, 7.53, 42.34], [0.4, 5.03, 42.35], [-2.27, 5.0, 42.26], [1.17, 6.34, 40.19], [0.77, 1.2, 40.1], [-3.15, 3.74, 40.1], [-2.58, 8.76, 40.02], [-2.38, 5.06, 37.94], [0.45, 4.96, 37.85], [-3.46, 7.5, 37.86], [-6.13, 7.47, 37.77], [-2.69, 8.82, 35.7], [-3.09, 3.68, 35.6], [-7.01, 6.22, 35.61], [1.42, 6.19, 35.52], [-6.24, 7.53, 33.45], [-3.41, 7.44, 33.36], [0.54, 4.93, 33.36], [-2.13, 4.91, 33.28], [1.2, 6.16, 31.11], [-7.1, 6.14, 31.16], [-2.93, 3.62, 31.12], [-5.63, 3.69, 31.09], [-2.18, 5.01, 28.99], [0.7, 4.94, 28.44], [-3.39, 7.39, 29.07], [-6.01, 7.41, 28.93], [-3.02, 8.41, 26.72], [-3.5, 3.46, 27.13], [-6.68, 5.95, 26.9], [-1.36, 1.56, 26.53]], "relaxed_positions_A": [[-3.67, 6.14, 6.66], [-0.95, 3.94, 6.64], [0.46, 5.04, 7.69], [-1.16, 2.52, 7.44], [-4.83, 7.28, 8.39], [0.18, 2.82, 8.4], [-6.54, 5.46, 9.09], [1.9, 4.63, 9.1], [1.62, 2.52, 9.92], [-2.32, 5.04, 9.94], [-0.14, 1.36, 10.8], [-4.49, 8.72, 10.8], [0.6, 3.68, 11.4], [-5.23, 6.41, 11.4], [-1.16, 2.52, 12.26], [0.46, 5.04, 12.26], [-0.85, 4.6, 13.13], [-3.79, 5.48, 13.13], [-4.94, 8.0, 13.74], [0.31, 2.08, 13.74], [-2.32, 5.04, 14.6], [1.62, 2.52, 14.6], [1.47, 3.89, 15.46], [-6.1, 6.2, 15.46], [-3.33, 6.2, 16.07], [-1.3, 3.89, 16.07], [-5.09, 5.04, 16.93], [-1.16, 2.52, 16.93], [-4.78, 7.12, 17.8], [0.15, 2.96, 17.8], [-6.56, 5.48, 18.41], [1.93, 4.6, 18.41], [1.62, 2.52, 19.27], [-2.32, 5.04, 19.27], [-0.14, 1.36, 20.13], [-4.49, 8.72, 20.14], [0.62, 3.66, 20.74], [-5.25, 6.42, 20.76], [-1.14, 2.5, 21.61], [0.48, 5.03, 21.58], [-0.84, 4.6, 22.43], [-3.78, 5.49, 22.45], [-4.91, 7.91, 23.15], [0.28, 2.12, 23.13], [3.14, 5.02, 23.97], [1.6, 2.51, 24.04], [1.62, 3.92, 24.83], [-6.29, 6.18, 24.93], [-1.35, 1.09, 6.66], [-3.26, 8.98, 6.64], [-5.09, 5.04, 7.69], [-3.47, 7.56, 7.44], [-2.51, 2.24, 8.39], [-2.13, 7.86, 8.4], [-0.99, 5.46, 9.09], [-3.65, 4.63, 9.1], [-3.93, 2.52, 9.92], [3.23, 5.04, 9.94], [-2.45, 6.4, 10.8], [-2.18, 3.68, 10.8], [-4.95, 3.68, 11.4], [0.32, 6.41, 11.4], [-3.47, 7.56, 12.26], [-5.09, 5.04, 12.26], [-6.39, 4.6, 13.13], [1.76, 5.48, 13.13], [-2.63, 2.96, 13.74], [-2.0, 7.12, 13.74], [-4.63, 10.08, 14.6], [-0.7, 7.56, 14.6], [-4.08, 3.89, 15.46], [-0.55, 6.2, 15.46], [-1.01, 1.15, 16.07], [-3.62, 8.93, 16.07], [0.46, 5.04, 16.93], [-3.47, 7.56, 16.93], [-2.46, 2.08, 17.8], [-2.17, 8.0, 17.8], [-1.01, 5.48, 18.41], [-3.62, 4.6, 18.41], [-0.7, 7.56, 19.27], [-4.63, 10.08, 19.27], [-2.46, 6.41, 20.14], [-2.17, 3.67, 20.14], [-4.96, 3.7, 20.74], [0.33, 6.39, 20.72], [-3.49, 7.59, 21.62], [-5.12, 5.06, 21.62], [-6.42, 4.63, 22.5], [1.79, 5.45, 22.45], [-2.59, 2.84, 23.06], [-2.01, 7.25, 23.08], [-2.27, 5.07, 23.79], [-3.9, 2.51, 24.01], [-3.69, 3.94, 24.84], [-0.87, 6.14, 24.83], [-2.59, 5.1, 47.11], [0.06, 4.65, 46.35], [-3.88, 7.23, 46.3], [-6.4, 7.34, 46.97], [-6.07, 3.89, 44.65], [-3.22, 3.83, 44.68], [0.7, 1.3, 44.66], [-1.97, 1.27, 44.49], [1.46, 2.59, 42.45], [-3.57, 7.54, 42.34], [0.38, 5.04, 42.34], [-2.29, 5.01, 42.25], [1.15, 6.35, 40.18], [0.74, 1.21, 40.09], [-3.17, 3.75, 40.1], [-2.61, 8.77, 40.01], [-2.4, 5.07, 37.93], [0.43, 4.97, 37.84], [-3.48, 7.51, 37.85], [-6.16, 7.48, 37.76], [-2.71, 8.83, 35.69], [-3.12, 3.69, 35.6], [-7.03, 6.23, 35.6], [1.4, 6.2, 35.51], [-6.26, 7.55, 33.44], [-3.43, 7.45, 33.35], [0.52, 4.94, 33.36], [-2.15, 4.92, 33.27], [1.16, 6.17, 31.08], [-7.15, 6.15, 31.18], [-2.95, 3.63, 31.11], [-5.65, 3.72, 31.07], [-2.21, 5.03, 28.96], [0.68, 4.97, 28.42], [-3.44, 7.4, 29.08], [-6.05, 7.44, 28.94], [-3.08, 8.41, 26.68], [-3.58, 3.48, 27.14], [-6.7, 5.95, 26.93], [-1.38, 1.6, 26.5]], "largest_force_eV_per_A": 0.036}, "run_times": ["structure search with the learned potential PET-MAD and D3 (136 atoms): 495 s on 16 vCPUs (AMD EPYC).", "r²SCAN+rVV10 potentials and edges of a bulk crystal in our DFT code, 2 runs (4 to 12 atoms): 5 s each on 16 vCPUs (AMD EPYC).", "HSE06 band edges of a bulk crystal in our DFT code, 2 runs (4 to 12 atoms): 8 to 9 s each on 16 vCPUs (AMD EPYC).", "r²SCAN+rVV10 relaxation of a slab in our DFT code, 3 runs (40 to 136 atoms): 28 to 624 s each on 16 vCPUs (AMD EPYC, Intel Xeon).", "r²SCAN+rVV10 single point of a slab in our DFT code, 3 runs (40 to 136 atoms): 31 to 100 s each on 16 vCPUs (AMD EPYC, Intel Xeon)."]}